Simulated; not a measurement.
{"series": "Adsorption of EtNH2 on monoclinic HfO₂(-111)", "what_changes": "how the surface is ended", "about": "These values are gathered from the members' own records, and the series may have further members that aren't given here. A pair of members is compared in the methods that have both. The methods disagree on it if two put it in opposite orders, each by more than any stated margin, and it's otherwise too close to tell if one is within that margin. Signs are counted likewise. A percentage is null where the mean size is within the margin. Agreement between methods doesn't show that they're right.", "quantities": [{"quantity": "adsorption energy, in eV", "methods_and_checks": ["Plane-wave PAW DFT, with one adsorbate in a periodic slab's cell. A learned potential proposed the poses, r²SCAN+rVV10 relaxed the best, and the other functionals took its lowest structure, which they relaxed again on metals and left as it was elsewhere, so another form may be lower in them. Each value is for the lowest structure found in which the adsorbate stays whole, counted from the clean slab and the free adsorbate, and is negative for binding. A member that reacted in every start, or in effect in its lowest structure, is missing. Reactions weren't searched for and no barrier was calculated, so a member with no remark on a lower product may be only metastable too. Members can also differ in their cell, as each one's coverage shows, and unlike surfaces in their slab's thickness and in how fully they're ended."], "members": [{"member": "bare monoclinic HfO₂(-111)", "note": "0.8 per nm²; N bonded to the surface's Hf at 2.34 Å, hydrogen-bonded", "r²SCAN+rVV10": -1.69, "rev-vdW-DF2": -1.51, "RPBE-D3": -1.48, "HSE06-D3": -1.7, "ωB97M-V": -1.71}, {"member": "fluorinated monoclinic HfO₂(-111), with 18.3 F per nm²", "note": "0.8 per nm²; N bonded to the surface's Hf at 2.35 Å, hydrogen-bonded, with 1 Hf–F bond of the slab opened; counted from a metastable form of the clean slab; its class is unchecked against measurements", "r²SCAN+rVV10": -1.72, "rev-vdW-DF2": -1.48, "RPBE-D3": -1.36, "HSE06-D3": -1.72, "ωB97M-V": -1.73}, {"member": "hydroxylated monoclinic HfO₂(-111), with 2.3 terminal OH and 2.3 bridging OH per nm²", "note": "0.8 per nm²; N bonded to the surface's Hf at 2.35 Å, hydrogen-bonded; its class is unchecked against measurements", "r²SCAN+rVV10": -1.63, "rev-vdW-DF2": -1.47, "RPBE-D3": -1.44, "HSE06-D3": -1.64, "ωB97M-V": -1.67}], "agreement": {"margin": 0.05, "all methods": {"on_each_member's_sign": {"agree": 3, "disagree": 0}, "on_each_pair's_order": {"agree": 0, "disagree": 1, "too_close_to_tell": 2}}, "rev-vdW-DF2 against r²SCAN+rVV10": {"on_each_member's_sign": {"agree": 3, "disagree": 0}, "on_each_pair's_order": {"agree": 0, "disagree": 0, "too_close_to_tell": 3}, "mean_difference": 0.193, "mean_absolute_difference_as_percent_of_the_mean_size": 11.5, "mean_absolute_difference_in_changes_between_members_as_percent_of_their_mean_size": 88.9}, "RPBE-D3 against r²SCAN+rVV10": {"on_each_member's_sign": {"agree": 3, "disagree": 0}, "on_each_pair's_order": {"agree": 0, "disagree": 1, "too_close_to_tell": 2}, "mean_difference": 0.253, "mean_absolute_difference_as_percent_of_the_mean_size": 15.1, "mean_absolute_difference_in_changes_between_members_as_percent_of_their_mean_size": 188.9}, "HSE06-D3 against r²SCAN+rVV10": {"on_each_member's_sign": {"agree": 3, "disagree": 0}, "on_each_pair's_order": {"agree": 2, "disagree": 0, "too_close_to_tell": 1}, "mean_difference": -0.00667, "mean_absolute_difference_as_percent_of_the_mean_size": 0.4, "mean_absolute_difference_in_changes_between_members_as_percent_of_their_mean_size": 11.1}, "ωB97M-V against r²SCAN+rVV10": {"on_each_member's_sign": {"agree": 3, "disagree": 0}, "on_each_pair's_order": {"agree": 1, "disagree": 0, "too_close_to_tell": 2}, "mean_difference": -0.0233, "mean_absolute_difference_as_percent_of_the_mean_size": 1.4, "mean_absolute_difference_in_changes_between_members_as_percent_of_their_mean_size": 33.3}}}]}